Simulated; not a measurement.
{"series": "Local modes of Be_Al–v_As in zinc-blende AlAs, by charge", "what_changes": "the charge", "about": "These values are gathered from the members' own records, and the series may have further members that aren't given here. A pair of members is compared in the methods that have both. The methods disagree on it if two put it in opposite orders, each by more than any stated margin, and it's otherwise too close to tell if one is within that margin. Signs are counted likewise. A percentage is null where the mean size is within the margin. Agreement between methods doesn't show that they're right.", "quantities": [{"quantity": "the harmonic wavenumber of the highest local vibrational mode of the defect's light atoms and their neighbours, in cm⁻¹", "methods_and_checks": ["Plane-wave PAW DFT in VASP, by finite displacements, in cells of 64 to 224 sites. Each method relaxes the defect itself, on one fixed lattice. A mode counts as local only outside the host's phonon bands, so a defect with none may still vibrate faster than one whose mode lies in a gap between them. Another method's value is for the mode that is highest in r²SCAN, though it may not be that method's own highest. It's r²SCAN's value times their ratio, which may be from a smaller cell or fewer k-points. A small v is a vacancy. For modes of heavier atoms, r²SCAN passed a check against 45 measured lines in semiconductors, with none in an oxide. It found no mode for one. Its harmonic values of the rest were 2.0% off on average and 9% at worst, and its changes between defects in one host were 8% off, with the right sign in 269 of the 270 that were over 3%. HSE06 was about 2% off, and PBEsol and RPBE 3 to 4% too low."], "members": [{"member": "-1", "note": "In r²SCAN it lies 36% above the host's phonon bands. The light atom with the largest share is Be (92%), which is nearest to As at 2.22 Å and As at 2.22 Å.", "r²SCAN": 549.0, "HSE06": 568.0, "PBEsol": 563.0, "RPBE": 567.0}, {"member": "0", "note": "In r²SCAN it lies 36% above the host's phonon bands. The light atom with the largest share is Be (92%), which is nearest to As at 2.22 Å and As at 2.22 Å.", "r²SCAN": 550.0, "HSE06": 563.0, "PBEsol": 563.0, "RPBE": 573.0}, {"member": "+2", "note": "In r²SCAN it lies 38% above the host's phonon bands. The light atom with the largest share is Be (92%), which is nearest to As at 2.21 Å and As at 2.21 Å.", "r²SCAN": 557.0, "HSE06": 561.0, "PBEsol": 569.0, "RPBE": 582.0}], "agreement": {"margin": 10.0, "all methods": {"on_each_member's_sign": {"agree": 3, "disagree": 0}, "on_each_pair's_order": {"agree": 0, "disagree": 0, "too_close_to_tell": 3}}, "HSE06 against r²SCAN": {"on_each_member's_sign": {"agree": 3, "disagree": 0}, "on_each_pair's_order": {"agree": 0, "disagree": 0, "too_close_to_tell": 3}, "mean_difference": 12.0, "mean_absolute_difference_as_percent_of_the_mean_size": 2.2, "mean_absolute_difference_in_changes_between_members_as_percent_of_their_mean_size": null}, "PBEsol against r²SCAN": {"on_each_member's_sign": {"agree": 3, "disagree": 0}, "on_each_pair's_order": {"agree": 0, "disagree": 0, "too_close_to_tell": 3}, "mean_difference": 13.0, "mean_absolute_difference_as_percent_of_the_mean_size": 2.4, "mean_absolute_difference_in_changes_between_members_as_percent_of_their_mean_size": null}, "RPBE against r²SCAN": {"on_each_member's_sign": {"agree": 3, "disagree": 0}, "on_each_pair's_order": {"agree": 0, "disagree": 0, "too_close_to_tell": 3}, "mean_difference": 22.0, "mean_absolute_difference_as_percent_of_the_mean_size": 4.0, "mean_absolute_difference_in_changes_between_members_as_percent_of_their_mean_size": null}}}]}